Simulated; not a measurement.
{"material": "P4/mmm CoPt(001) on F-43m ScNiBi(100)", "family": "metals on semiconductors and insulators", "design": {"substrate": "ScNiBi", "film": "CoPt", "fit": 1}, "method": "Our DFT code. r²SCAN+rVV10 with PAW at 480 eV and a dipole correction, on two stoichiometric slabs that meet at one interface, in vacuum. A metal's slab is about 12 Å thick, and another's about 18 to 22 Å, or less in the densest crystals. The learned potential PET-MAD, with D3, thins the strained film, relaxes each slab's far face, and searches the placings of a few stored endings. It moves a magnetic metal, and some other magnets, only as a whole, and those thin as a usual metal does. For up to three pairs of endings, DFT then relaxes up to 6 Å on each side of the interface, with the rest of the film rigid, and the same atoms of each slab alone. The values are those of the pair with the highest work of separation less the cost of its two cuts, which is the potential's less what the bare slabs gain in DFT. Band edges are the unstrained bulk crystals' in HSE06, plus spin–orbit shifts from r²SCAN in VASP where an element is as heavy as Cu (in a magnet, only with Se, Br, Te or I). They are lined up by the atoms' potentials in each slab's middle, and followed to the interface along any field there. Where a metal's carriers enter r²SCAN's own bands, they are read just behind the relaxed atoms. The crystals were relaxed once beforehand in VASP's r²SCAN+rVV10, and PET-MAD ranked their faces.", "check_against_measurements": {"summary": "The barriers were compared with published measurements on 249 pairs, whatever face was measured and with a pair's two barriers related by its measured gap, and were 0.45 eV off for electrons and 0.53 for holes (root mean square), with the largest misses on wide gaps. Their differences between two substrates under one metal beat predicting none, though for electrons only narrowly without the gaps of over 5 eV, but those between two metals on one substrate didn't: they were 0.44 eV off against 0.38, though 70% of those measured at 0.2 eV or more had the right sign. The works were compared with those of 62 pairs, mostly from liquid drops on ceramics or glass and then raised by 28% (the median by which the solid metals' calculated surface energies exceed their liquids' measured surface tensions), and were 0.76 J/m² too high on average, most of all on nitrides, SiC and diamond, and their differences were worse than predicting none (1.04 against 0.54 J/m²). The dipole is unchecked. Where two metals' barriers were calculated to differ by 0.65 eV or more, the measured difference was typically a third of that, so a ranking of metals is the calculation's, and may not hold in real contacts. The 25 electron barriers that were calculated at 0.6 eV or less, with 1.5 eV or more for holes, were 0.5 eV too low on average. About a fifth of the library was added after this comparison: most of its magnets, ordered alloys and semimetals, every crystal of over 24 atoms, and those with Pr, Nd or a noble gas. Eleven electron barriers with those metals, seven of them Cr's, were then 0.77 eV off, or 0.43 without Cr on BN, which was 2.2 eV too low. Three more were stopped unfinished.", "properties": {"electron barrier": {"bar": "missed, with an error in a change of substrate of 0.63 eV, against a bar of 0.40 and 1.31 for predicting no change", "least_change_taken_as_resolved": "0.65 eV"}, "hole barrier": {"bar": "missed, with an error in a change of substrate of 0.80 eV, against a bar of 0.40 and 1.71 for predicting no change", "least_change_taken_as_resolved": "0.8 eV"}}, "failed": {"a barrier's change between two metals on one substrate": "an error of 0.44 eV, against a bar of 0.40 and 0.38 for predicting no change", "work of separation": "an error in a change of 1.04 J/m², against a bar of 0.45 and 0.54 for predicting no change"}}, "known_limit": "Against measurements of liquid metals on crystals with a gap, this method's works of separation did worse than predicting no change. They are those of ideal, clean faces, and can be many times the measured ones, above all on diamond, SiC and nitrides. Our DFT code often warns that a k-mesh, which is shifted off Γ, lacks the crystal's symmetry. For 107 bulk crystals with that warning, the HSE06 gaps were within 0.1 eV of VASP's. Its effect on the slabs is untested.", "no_result": "The electrons did not reach self-consistency.", "run_times": ["structure search with the learned potential PET-MAD and D3 (88 atoms): 145 s on 16 vCPUs (AMD EPYC).", "r²SCAN+rVV10 potentials and edges of a bulk crystal in our DFT code (3 atoms): 10 s on 16 vCPUs (AMD EPYC).", "HSE06 band edges of a bulk crystal in our DFT code (3 atoms): 7 s on 16 vCPUs (AMD EPYC).", "r²SCAN+rVV10 relaxation of a slab in our DFT code, with no result: 24,421 s on 16 vCPUs (Intel Xeon).", "r²SCAN+rVV10 relaxation of a slab in our DFT code, 6 runs (40 to 88 atoms): 102 to 5,814 s each on 16 vCPUs (Intel Xeon).", "r²SCAN+rVV10 single point of a slab in our DFT code, 3 runs (40 to 48 atoms): 128 to 1,265 s each on 16 vCPUs (Intel Xeon).", "r²SCAN+rVV10 single point of a slab in our DFT code (88 atoms): 1,291 s on 60 vCPUs (AMD EPYC)."]}